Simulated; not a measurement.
{"formula": "AgCrF7", "space_group": "Pnma", "property": "altermagnetism and spin splitting", "method": {"name": "r²SCAN", "program": "dft", "known_error": "Its classing of a given order agreed with a second analysis for all 137 antiferromagnets in our tests, so it is as sure as the calculated order and structure."}, "notes": ["In the calculated order, spins are opposed in all of the Ag–Cr pairs at 3.39 Å and in all of the Ag–Ag pairs at 3.85 Å. The real crystal's pattern can be another.", "The remaining notes are on the crystal's structure and ground state.", "r²SCAN can choose the wrong magnetic order, or give one to a crystal that really has none."], "caution": "The crystal's structure or ground state is in some doubt; see the notes after the results.", "structure": {"cell": {"a": 7.7, "b": 6.898, "c": 9.876}, "sites": [["Ag", "4c", 0.1489, 0.25, 0.2419], ["Cr", "4c", 0.3062, 0.25, 0.5624], ["F", "4c", 0.1066, 0.25, 0.6357], ["F", "4c", 0.4019, 0.25, 0.1865], ["F", "4c", 0.5144, 0.25, 0.4898], ["F", "8d", 0.1199, 0.5667, 0.1784], ["F", "8d", 0.2418, 0.0711, 0.4425]], "relaxed_in": "r²SCAN", "starting_structure": "a guess, made by putting other elements into another crystal's structure, and relaxing or resizing it with learned potentials"}, "values": {"is_altermagnet": false, "largest_spin_moment_within_a_sphere_μB": 0.8, "best_other_order_less_best_altermagnet_meV_per_magnetic_atom": -5.0}, "ground_state": {"method": "r²SCAN", "program": "dft", "energy_above_hull_meV_per_atom": 10, "magnetic_order": "antiferromagnetic"}, "notes_on_the_results": {"notes": ["It isn't an altermagnet, since an inversion takes one spin's atoms to the other's, which makes the two spins' bands the same at every k-point. Of the orders that were searched, the best altermagnet lies 5 meV per Ag or Cr atom higher. That compares the best order of each sort on the structure and k-points of the search's rougher runs, and so leaves out what each gains by relaxing.", "The remaining notes are on the crystal's structure and ground state.", "Without a U, the gap in r²SCAN of a compound with moments on an open d shell can be several times too narrow."]}}